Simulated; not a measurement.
{"formula": "Ba2Zr3O8", "space_group": "C2/m", "property": "lattice thermal conductivity", "of": {"temperature_K": 300}, "method": {"name": "the phonons' Boltzmann equation with three-phonon, four-phonon and isotope scattering, and wave-like tunnelling between branches, on forces from r²SCAN", "program": "The DFT code, phono3py 4.13 and FourPhonon 1.3, with our own scripts for the force constants", "known_error": "In our test of r²SCAN near 300 K on 44 crystals that are bonded in three dimensions, it lay typically 13% above single crystals' measured values and 50% above polycrystals', and one in ten was off by a factor of 2."}, "notes": ["The crystal is taken as perfectly ordered, and any mixing of its elements on one kind of site, as in a solid solution, would usually lower the conductivity, and greatly if their masses differ widely.", "The conductivity is a mean over directions, for the perfect lattice as it is at 0 K, whether or not that survives to this temperature.", "The force constants were fitted to the forces in 108 randomly displaced supercells, with Born charges found by perturbation theory with r²SCAN.", "The strongest bonds set the cubic forces' share, which says little of a loosely held atom.", "The carriers' medians are weighted by the heat that each mode carries, and that of the free path needn't be the product of the other two. These medians follow whichever modes still carry the heat, so more scattering can raise them.", "Branches are counted from the lowest at each wavevector.", "The phonons' mesh has 630 wavevectors, and a listed mode's share of the heat is that of all its equivalent wavevectors together. The modes nearest Γ also stand for the longer waves that the mesh misses, so their shares, and those of the lowest frequencies, depend on the mesh.", "Tunnelling between branches is in the conductivity, and is left out of the shares of the heat and of the medians.", "An element's sites are numbered in the order in which the structure lists them.", "Wavevectors q are in the reciprocal axes of the conventional cell.", "The remaining notes are on the crystal's structure and ground state.", "The gap in r²SCAN is typically 20 to 30% too narrow, by our tests."], "values": {"conductivity_W_per_m_K": 4.7, "conductivity_by_axis_W_per_m_K": {"a": 3.8, "b": 4.5, "c": 5.6}, "principal_conductivities_W_per_m_K": [3.8, 4.5, 5.8], "isotopically_pure_conductivity_W_per_m_K": 4.7, "conductivity_in_100_nm_grains_W_per_m_K": 3.1, "conductivity_by_axis_within_one_100_nm_grain_W_per_m_K": {"a": 2.4, "b": 3.2, "c": 3.6}, "frequency_below_which_heat_is_carried_in_100_nm_grains_cm-1": {"50%": 62, "90%": 225}, "percent_of_heat_by_the_lowest_three_branches_in_100_nm_grains": 69, "lattice_thermal_diffusivity_mm2_per_s": 2.4, "isochoric_heat_capacity_MJ_per_m3_K": 2.0, "heat_carriers": {"median_free_path_nm": 45, "median_speed_km_per_s": 2.7, "median_lifetime_ps": 15, "percent_of_heat_capacity_that_carries_half_the_heat": 0.71}, "frequency_below_which_heat_is_carried_cm-1": {"50%": 50, "90%": 158}, "percent_of_heat_by_frequency_cm-1": {"0 to 50": 50, "50 to 100": 33, "100 to 150": 6, "150 to 200": 4, "200 to 250": 2, "250 to 300": 2, "over 300": 4}, "percent_of_heat_by_branch": {"1": 29, "2": 27, "3": 24, "4": 2, "5": 1, "6": 1, "7 to 39": 16}, "modes_that_carry_the_most_heat": [{"branch": 3, "at": "q = (1/5, 0, 0)", "equivalent_wavevectors": 2, "frequency_cm-1": 30, "speed_km_per_s": 5.2, "lifetime_ps": 58, "percent_of_heat": 3.1}, {"branch": 1, "at": "q = (1/5, 0, −1/9)", "equivalent_wavevectors": 2, "frequency_cm-1": 18, "speed_km_per_s": 2.9, "lifetime_ps": 130, "percent_of_heat": 2.8}, {"branch": 3, "at": "q = (0, 0, 1/9)", "equivalent_wavevectors": 2, "frequency_cm-1": 41, "speed_km_per_s": 5.5, "lifetime_ps": 30, "percent_of_heat": 2.4}, {"branch": 3, "at": "q = (1/5, 1/7, 0)", "equivalent_wavevectors": 4, "frequency_cm-1": 49, "speed_km_per_s": 5.2, "lifetime_ps": 19, "percent_of_heat": 2.3}, {"branch": 1, "at": "q = (1/5, 0, 0)", "equivalent_wavevectors": 2, "frequency_cm-1": 12, "speed_km_per_s": 2.5, "lifetime_ps": 160, "percent_of_heat": 2.1}, {"branch": 1, "at": "q = (0, 0, 1/9)", "equivalent_wavevectors": 2, "frequency_cm-1": 23, "speed_km_per_s": 3.1, "lifetime_ps": 81, "percent_of_heat": 2.0}, {"branch": 2, "at": "q = (1/5, 1/7, 0)", "equivalent_wavevectors": 4, "frequency_cm-1": 28, "speed_km_per_s": 3.1, "lifetime_ps": 43, "percent_of_heat": 1.9}, {"branch": 2, "at": "q = (0, 1/7, 0)", "equivalent_wavevectors": 2, "frequency_cm-1": 23, "speed_km_per_s": 3.0, "lifetime_ps": 66, "percent_of_heat": 1.8}], "heat_capacity_weighted_anharmonic_linewidth_percent_of_frequency": 2.6, "cubic_forces_at_classical_thermal_displacements_percent_of_harmonic": 15, "four_phonon_percent_of_heat_carrying_phonons_scattering": 4, "tunnelling_percent_of_conductivity": 7}, "structure": {"cell": {"a": 12.541, "b": 6.629, "c": 5.563, "beta": 110.55}, "sites": [["Ba", "4i", 0.2814, 0, 0.8352], ["Zr", "2a", 0, 0, 0], ["Zr", "4h", 0, 0.2618, 0.5], ["O", "4i", 0.0912, 0, 0.4027], ["O", "4i", 0.3992, 0, 0.5273], ["O", "8j", 0.0957, 0.2146, 0.8858]], "relaxed_in": "r²SCAN", "starting_structure": "a guess, made by putting other elements into a known structure and scaling its cell"}, "ground_state": {"method": "r²SCAN", "program": "dft", "energy_above_hull_meV_per_atom": 91, "magnetic_order": "none"}, "notes_on_the_results": {"notes": ["The direction of the lowest principal value lies 4° from a.", "The conductivity would be 4% higher without four-phonon scattering, and unchanged in the relaxation-time approximation.", "Our own correction for the longest sound waves, which phono3py's mesh samples poorly, gives 14% of the conductivity.", "The grains' walls are taken to scatter every phonon. The conductivity in grains includes 0.32 W/(m K) of tunnelling, which was calculated again with the walls' scattering added to the modes' widths. The values by axis within one grain include tunnelling.", "Tunnelling isn't calculated again for the mean values without four-phonon scattering and with one isotope of each element, but is held at 0.31 W/(m K).", "By the fitted force constants, the lowest optical mode at Γ is 95 cm⁻¹, with 67% of its kinetic energy on Ba and 30% on Zr (30% on Zr2); and the lowest mode of the waves that double the cell, at q = (1/2, 1/2, 1/2), is 50 cm⁻¹, with 54% of its kinetic energy on Ba, 29% on Zr (15% on Zr2 and 14% on Zr1) and 17% on O. A mode can be low because its atoms are heavy, so these shares needn't show which atom is held most loosely.", "A separate calculation of its harmonic spectrum, by frozen waves, found no imaginary mode at its own wavevectors."]}, "run_times": {"this_property": ["Drawing of randomly displaced supercells: 2 s on 4 vCPUs (AMD EPYC).", "r²SCAN single point, 52 runs: from 8 s (65 atoms, 4 k-points) to 19 s (65 atoms, 2×2×2 k-mesh) on 16 vCPUs (AMD EPYC), summing to 9.2 min.", "r²SCAN single point, 60 runs: from 13 s (39 atoms, 3 k-points) to 25 s (65 atoms, 3 k-points) on 4 vCPUs (AMD EPYC), summing to 19 min.", "r²SCAN DFPT permittivity and Born charges with their ground state (13 atoms, 48 k-points, further k-points of its own for the field's response): 13 s on 16 vCPUs (AMD EPYC).", "phono3py and FourPhonon, phonon Boltzmann transport with three-phonon scattering and randomly sampled four-phonon processes, after a fit of force constants to given forces (13 atoms, 630 three-phonon q-points): 6.5 min on 16 vCPUs (AMD EPYC).", "Together these used 5.5 vCPU-hours."]}}